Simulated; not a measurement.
{"subject": "Diffusion of O along the coincidence interface of Mo(110) with Ti-terminated TiN(111)", "series": ["Solutes and the host's own atoms diffusing along the coincidence interface of Mo(110) with Ti-terminated TiN(111), in which the moving element changes", "Diffusion of O along interfaces of Mo (bcc), in which the liner or cap changes"], "method": "Plane-wave PAW r²SCAN, at a cutoff of 540 eV, with no spin–orbit coupling, zero-point energy, tunnelling or entropy. The periodic cell has 175 sites and one defect, 7.7 Å from its images. Its size is fixed, as are the atoms at its second interface, 13.5 Å away through the Mo and 9.6 Å on the other side. The perfect crystal's cell has 128 sites, and meshes that are about as dense. A learned potential proposed the defect's forms and the hops between them, some of several atoms at once, from 4.5 Å into the Mo, where heights are negative, to 1.0 Å beyond the interface. The guest wasn't tried on the sites of the TiN or inside that, where it may lie lower. An optimiser of ours then relaxed on r²SCAN's forces the forms that might be lowest, and the forms and saddles of the lowest routes, aiming at 0.03 eV/Å, on 4 k-points and with a Gaussian smearing of 0.25 eV. Those runs had no spin. Hops in which atoms pass from site to site in a ring round the cell were left out. Each relaxed hop was traced from end to end, in steps that move no atom by more than about 1 Å, so a short one may have no points but its ends and its top. No frequencies were calculated. Each energy is a single point on 24 k-points, with a search for lower electronic states, extrapolated from a smearing of 0.15 eV. There the program solves a few k-points and interpolates to the rest, and the search's trials take a coarser mesh. The other methods are such single points on r²SCAN's deciding structures, on 24 k-points, scaled to their own volume of Mo: PBEsol (510 eV, lengths × 0.9932) and RPBE (510 eV, lengths × 1.008). Lengths, charges and moments are r²SCAN's. A route is a chain of hops that carries O on without end, at least partly along the named direction, and its migration barrier is its highest point over that defect's lowest form. Each activation energy counts from the lowest state in its own cell, so where the interface binds the mover it can have a higher one than the crystal and still carry more. An activation energy adds the cost of forming that defect from the lowest state of O in the same cell, with the host's atoms taken from or given to the perfect crystal. O was made to travel only as an interstitial.", "known_errors": "In random cases without a gap, a second search, twice as hard and on another potential, changed the easiest direction's value by 0.03 eV on average (2% of the mean value), and by over 0.1 eV in 4 of 32, and the other direction's by 0.02 eV on average (1% of the mean value), and by over 0.1 eV in 3 of 32. In tests, mostly of metals' grain boundaries, a new search in a cell of about twice the area changed the easiest direction's value by 0.15 eV on average (8% of the mean value), and by over 0.1 eV in 7 of 12, and the other direction's by 0.13 eV on average (6% of the mean value), and by over 0.1 eV in 3 of 11. One ordered boundary or interface at 0 K isn't a real one, which is more disordered and has many routes.", "lab_check": "This sort missed its lab check, of activation energies along wires' interfaces. Differences between liners or caps were off by 0.39 eV, or 128% of their measured size. Real liners and caps are often amorphous, and ours are crystals.", "clean_interface": {"method": "r²SCAN", "surface_cells_of_wire_and_partner": [14, 13], "angle_between_their_shortest_lattice_vectors_deg": 0.8, "wire_strain_percent": 0, "partner_principal_strains_percent": [0.2, -2.7], "wire_thickness_A": 13.5, "partner_thickness_A": 9.7, "wire_atoms_in_a_full_layer": 14, "wire_atoms_added_at_the_interface": 0, "wires_outer_layers": [{"atoms": 14, "spacing_from_the_partners_first_layer_A": 2.35}], "pairs_across_the_interface": {"Mo-N": {"shortest_A": 3.59}, "Mo-Ti": {"shortest_A": 2.71, "within_3.77_A": {"pairs_per_nm2": 51.9, "mean_A": 3.07}}}, "work_of_separation_J_m2": 5.09, "work_of_parting_one_layer_within_the_wire_J_m2": 6.05, "found_by": "learned potentials' searches over translations and the number of the wire's atoms, with the lowest forms relaxed in r²SCAN. The orientation and termination were chosen, and the interface was kept sharp."}, "doubts": ["Some of these results are doubtful; see the notes after them."], "in_the_perfect_crystal": [{"defect": "O on a site", "searched": {"PET-MAD": {"starts": 5, "forms": 1}, "r²SCAN": {"forms": 1}}, "forms": [{"form": "A", "O": {"neighbours_A": {"Mo": [2.03, 2.18, 2.19, 2.19, 2.19]}, "next_atom_beyond_those_A": 3.43, "Voronoi_volume_A3": 13.4, "from_the_nearest_Mo_site_A": 1.3, "Bader_charge_e": -1.2}, "over_the_lowest_form_eV": {"r²SCAN": 0.0}}], "lowest_form_over_the_lowest_state_of_O_here_eV": {"r²SCAN": 0.33, "PBEsol": 0.28, "RPBE": 0.25}}, {"defect": "O as an interstitial", "searched": {"PET-MAD": {"starts": 22, "forms": 2, "paths": 24}, "r²SCAN": {"forms": 1, "paths": 1, "further_tops_looked_at": 3}}, "forms": [{"form": "A", "O": {"neighbours_A": {"Mo": [1.93, 1.93, 2.19, 2.22, 2.27, 2.31]}, "next_atom_beyond_those_A": 3.49, "Voronoi_volume_A3": 9.8, "Bader_charge_e": -1.29}, "over_the_lowest_form_eV": {"r²SCAN": 0.02}}], "lowest_form_over_the_lowest_state_of_O_here_eV": {"r²SCAN": 0.0, "PBEsol": 0.0, "RPBE": 0.0}, "main_hops": [{"hop": 1, "between_forms": ["A", "A"], "atoms_that_move_A": [["O", 1.63]], "O_at_the_top": {"neighbours_A": {"Mo": [1.95, 1.96, 1.97, 1.97]}, "next_atom_beyond_those_A": 2.86, "Voronoi_volume_A3": 10.2, "Bader_charge_e": -1.24}, "top_over_its_two_ends_eV": {"r²SCAN": [-0.02, -0.02]}, "top_over_the_lowest_form_eV": {"r²SCAN": 0.0}}], "lowest_route_in_any_direction": {"hops_in_a_repeat": 2, "repeat_A": 3.15, "highest_hop": 1, "migration_barrier_eV": {"r²SCAN": 0.02, "PBEsol": 0.07, "RPBE": 0.1}}}], "at_the_interface": [{"defect": "O on a site", "searched": {"PET-MAD": {"starts": 44, "forms": 28}, "r²SCAN": {"forms": 5}}, "forms": [{"form": "A", "O": {"height_A": -0.05, "neighbours_A": {"Ti": [2.0, 2.1, 2.12], "Mo": [2.18, 2.24]}, "next_atom_beyond_those_A": 2.88, "Voronoi_volume_A3": 13.1, "from_the_nearest_Mo_site_A": 1.42, "Bader_charge_e": -1.33}, "over_the_lowest_form_eV": {"r²SCAN": 0.0}}, {"form": "B", "O": {"height_A": -0.09, "neighbours_A": {"Ti": [2.05, 2.07, 2.12], "Mo": [2.12, 2.14], "N": [2.52]}, "next_atom_beyond_those_A": 3.43, "Voronoi_volume_A3": 12.8, "from_the_nearest_Mo_site_A": 1.54, "Bader_charge_e": -1.3}, "over_the_lowest_form_eV": {"r²SCAN": 0.0}}], "lowest_form_over_the_lowest_state_of_O_here_eV": {"r²SCAN": 2.29, "PBEsol": 2.12, "RPBE": 1.95}}, {"defect": "O as an interstitial", "searched": {"PET-MAD": {"starts": 224, "forms": 65, "paths": 275}, "r²SCAN": {"forms": 21, "paths": 20, "further_tops_looked_at": 5}}, "forms": [{"form": "A", "O": {"height_A": 0.19, "neighbours_A": {"Ti": [1.99, 2.01, 2.06], "Mo": [2.07, 2.09]}, "next_atom_beyond_those_A": 2.67, "Voronoi_volume_A3": 9.6, "Bader_charge_e": -1.36}, "over_the_lowest_form_eV": {"r²SCAN": 0.0}}, {"form": "B", "O": {"height_A": 0.17, "neighbours_A": {"Ti": [2.01, 2.03, 2.04], "Mo": [2.06, 2.11]}, "next_atom_beyond_those_A": 2.58, "Voronoi_volume_A3": 9.6, "Bader_charge_e": -1.36}, "over_the_lowest_form_eV": {"r²SCAN": 0.03}}, {"form": "C", "O": {"height_A": 0.2, "neighbours_A": {"Ti": [1.97, 1.99, 2.09], "Mo": [2.04, 2.13]}, "next_atom_beyond_those_A": 2.73, "Voronoi_volume_A3": 9.7, "Bader_charge_e": -1.36}, "over_the_lowest_form_eV": {"r²SCAN": 0.07}}, {"form": "D", "O": {"height_A": 0.1, "neighbours_A": {"Ti": [1.98, 2.06, 2.16], "Mo": [2.01, 2.2, 2.32]}, "next_atom_beyond_those_A": 2.76, "Voronoi_volume_A3": 9.5, "Bader_charge_e": -1.37}, "over_the_lowest_form_eV": {"r²SCAN": 0.36}}, {"form": "E", "O": {"height_A": 0.0, "neighbours_A": {"Ti": [2.03, 2.04, 2.18], "Mo": [2.04, 2.13, 2.2], "N": [2.46]}, "next_atom_beyond_those_A": 3.35, "Voronoi_volume_A3": 9.1, "Bader_charge_e": -1.36}, "over_the_lowest_form_eV": {"r²SCAN": 0.4}}, {"form": "F", "O": {"height_A": 0.09, "neighbours_A": {"Ti": [1.94, 2.09, 2.18], "Mo": [1.99, 2.24, 2.29]}, "next_atom_beyond_those_A": 2.77, "Voronoi_volume_A3": 9.5, "Bader_charge_e": -1.37}, "over_the_lowest_form_eV": {"r²SCAN": 0.62}}, {"form": "G", "O": {"height_A": 0.55, "neighbours_A": {"Ti": [1.87, 1.89, 1.91], "Mo": [1.92]}, "next_atom_beyond_those_A": 2.49, "Voronoi_volume_A3": 9.8, "Bader_charge_e": -1.28}, "over_the_lowest_form_eV": {"r²SCAN": 1.2}}, {"form": "H", "O": {"height_A": 0.01, "neighbours_A": {"Ti": [1.89, 2.22, 2.23], "Mo": [1.95, 2.21, 2.28], "N": [2.49]}, "next_atom_beyond_those_A": 3.4, "Voronoi_volume_A3": 9.5, "Bader_charge_e": -1.35}, "over_the_lowest_form_eV": {"r²SCAN": 1.36}}, {"form": "I", "O": {"height_A": 0.18, "neighbours_A": {"Ti": [1.89, 1.98, 2.15], "Mo": [1.93, 2.31], "N": [2.36]}, "next_atom_beyond_those_A": 2.9, "Voronoi_volume_A3": 9.9, "Bader_charge_e": -1.33}, "over_the_lowest_form_eV": {"r²SCAN": 1.59}}], "lowest_form_over_the_lowest_state_of_O_here_eV": {"r²SCAN": 0.0, "PBEsol": 0.0, "RPBE": 0.0}, "main_hops": [{"hop": 1, "between_forms": ["F", "H"], "atoms_that_move_A": [["O", 1.46]], "O_at_the_top": {"height_A": 0.1, "neighbours_A": {"Ti": [1.89, 1.96], "Mo": [1.97, 2.08]}, "next_atom_beyond_those_A": 2.45, "Voronoi_volume_A3": 10.0, "Bader_charge_e": -1.33}, "top_over_its_two_ends_eV": {"r²SCAN": [1.0, 0.26]}, "top_over_the_lowest_form_eV": {"r²SCAN": 1.62}}, {"hop": 2, "between_forms": ["I", "B"], "atoms_that_move_A": [["O", 1.71]], "O_at_the_top": {"height_A": 0.05, "neighbours_A": {"Ti": [1.87], "Mo": [1.93]}, "next_atom_beyond_those_A": 2.2, "Voronoi_volume_A3": 9.7, "Bader_charge_e": -1.34}, "top_over_its_two_ends_eV": {"r²SCAN": [0.05, 1.61]}, "top_over_the_lowest_form_eV": {"r²SCAN": 1.64}}, {"hop": 3, "between_forms": ["I", "D"], "atoms_that_move_A": [["O", 1.3]], "O_at_the_top": {"height_A": 0.14, "neighbours_A": {"Ti": [1.89, 1.95, 2.43], "Mo": [1.95, 2.2], "N": [2.41]}, "next_atom_beyond_those_A": 2.92, "Voronoi_volume_A3": 10.1, "Bader_charge_e": -1.32}, "top_over_its_two_ends_eV": {"r²SCAN": [0.05, 1.29]}, "top_over_the_lowest_form_eV": {"r²SCAN": 1.65}}, {"hop": 4, "between_forms": ["G", "E"], "atoms_that_move_A": [["O", 1.82]], "O_at_the_top": {"height_A": 0.17, "neighbours_A": {"Ti": [1.89, 1.95], "Mo": [1.93]}, "next_atom_beyond_those_A": 2.24, "Voronoi_volume_A3": 10.1, "Bader_charge_e": -1.31}, "top_over_its_two_ends_eV": {"r²SCAN": [0.54, 1.34]}, "top_over_the_lowest_form_eV": {"r²SCAN": 1.74}}], "lowest_route_along_[-111]": {"hops_in_a_repeat": 20, "repeat_A": {"[-111]": 3.64, "[1-12]": 28.3}, "highest_hop": 4, "migration_barrier_eV": {"r²SCAN": 1.74, "PBEsol": 1.69, "RPBE": 1.55}}, "lowest_route_along_[1-12]": {"hops_in_a_repeat": 20, "repeat_A": {"[-111]": 3.64, "[1-12]": 28.3}, "highest_hop": 4, "migration_barrier_eV": {"r²SCAN": 1.74, "PBEsol": 1.69, "RPBE": 1.55}}}], "result": {"in the perfect crystal": {"carried_in_r²SCAN_by": "O as an interstitial", "activation_energy_eV": {"r²SCAN": 0.02, "PBEsol": 0.07, "RPBE": 0.1}}, "along [-111]": {"carried_in_r²SCAN_by": "O as an interstitial", "activation_energy_eV": {"r²SCAN": 1.74, "PBEsol": 1.69, "RPBE": 1.55}}, "along [1-12]": {"carried_in_r²SCAN_by": "O as an interstitial", "activation_energy_eV": {"r²SCAN": 1.74, "PBEsol": 1.69, "RPBE": 1.55}}, "segregation_energy_eV_negative_if_bound": {"r²SCAN": -3.33, "PBEsol": -3.14, "RPBE": -2.96}, "easiest_top_over_the_lowest_state_in_the_perfect_crystal_eV": {"r²SCAN": -1.58, "PBEsol": -1.44, "RPBE": -1.41}, "easiest_direction_less_the_perfect_crystal_eV": {"r²SCAN": 1.72, "PBEsol": 1.62, "RPBE": 1.45}, "agreement": "The methods agree on the sign. In r²SCAN, PBEsol and RPBE the activation energy is higher along the interface. They span 0.27 eV, or 16% of the largest.", "with_the_segregation_energy_counted": {"about": "That difference plus the segregation energy is the change in the activation energy of the flux of O, while it's dilute and in equilibrium with the perfect crystal. A strongly bound one soon fills its sites, and then gains less.", "easiest_direction_less_the_perfect_crystal_eV": {"r²SCAN": -1.61, "PBEsol": -1.51, "RPBE": -1.51}, "agreement": "The methods agree on the sign. In r²SCAN, PBEsol and RPBE that flux has a lower activation energy along the interface. They span 0.10 eV, or 6% of the largest."}, "log10_rates": {"about": "The common logarithm of (kT/h) exp(−E/kT), per second, with that activation energy as E. The prefactor is assumed, and entropies and correlation are left out, so it may be off by a few powers of ten.", "at_100_C": {"easiest direction": {"r²SCAN": -10.6, "PBEsol": -9.9, "RPBE": -8.0, "spread": 2.6}, "perfect crystal": {"r²SCAN": 12.6, "PBEsol": 11.9, "RPBE": 11.5, "spread": 1.1}}, "at_400_C": {"easiest direction": {"r²SCAN": 0.1, "PBEsol": 0.5, "RPBE": 1.5, "spread": 1.4}, "perfect crystal": {"r²SCAN": 13.0, "PBEsol": 12.6, "RPBE": 12.4, "spread": 0.6}}}}, "structures": {"of": "O as an interstitial, at the interface, relaxed in r²SCAN", "cell_A": [[7.2762, 2.5725, 0.0], [-1.819, 12.8626, 0.0], [1.4082, 1.3979, 23.1221]], "interface_at_z_A": 11.56, "symbols": "Mo Mo Mo Mo Mo Mo Mo Mo Mo Mo Mo Mo Mo Mo N N N N N N N N N N N N N Ti Ti Ti Ti Ti Ti Ti Ti Ti Ti Ti Ti Ti Mo Mo Mo Mo Mo Mo Mo Mo Mo Mo Mo Mo Mo Mo Mo Mo Mo Mo Mo Mo Mo Mo Mo Mo Mo Mo Mo Mo Mo Mo Mo Mo Mo Mo Mo Mo Mo Mo Mo Mo Mo Mo Mo Mo Mo Mo Mo Mo Mo Mo Mo Mo Mo Mo Mo Mo Mo Mo Mo Mo Mo Mo Mo Mo Mo Mo Mo Mo Mo Mo Ti Ti Ti Ti Ti Ti Ti Ti Ti Ti Ti Ti Ti N N N N N N N N N N N N N Ti Ti Ti Ti Ti Ti Ti Ti Ti Ti Ti Ti Ti N N N N N N N N N N N N N Ti Ti Ti Ti Ti Ti Ti Ti Ti Ti Ti Ti Ti O", "lowest_form_A": [[-0.44, 14.19, 22.39], [3.23, 3.9, 22.43], [2.43, 6.52, 22.39], [1.53, 9.12, 22.4], [0.56, 11.66, 22.37], [5.93, 3.9, 22.41], [5.13, 6.5, 22.4], [4.26, 9.12, 22.4], [3.32, 11.68, 22.38], [2.31, 14.2, 22.38], [7.82, 6.48, 22.42], [6.98, 9.1, 22.39], [6.07, 11.69, 22.39], [5.07, 14.22, 22.37], [0.02, 13.75, 18.85], [1.5, 11.16, 18.86], [6.19, 3.46, 18.85], [5.85, 13.73, 18.86], [7.36, 11.15, 18.87], [1.68, 6.02, 18.86], [2.94, 13.74, 18.85], [4.42, 11.15, 18.86], [5.99, 8.58, 18.86], [7.6, 6.03, 18.85], [3.03, 8.58, 18.87], [4.64, 6.02, 18.85], [3.26, 3.46, 18.85], [1.85, 2.61, 20.04], [1.47, 12.88, 20.05], [6.18, 5.19, 20.03], [5.85, 15.46, 20.05], [-0.0, 10.3, 20.05], [1.55, 7.74, 20.03], [4.77, 2.6, 20.05], [4.37, 12.88, 20.05], [5.86, 10.31, 20.04], [7.5, 7.76, 20.02], [2.92, 10.3, 20.05], [4.52, 7.74, 20.02], [3.21, 5.19, 20.02], [4.6, 14.12, 1.47], [0.96, 1.25, 1.49], [0.06, 3.83, 1.52], [6.45, 8.97, 1.49], [5.52, 11.55, 1.47], [1.87, 14.11, 1.48], [2.78, 3.82, 1.51], [1.9, 6.4, 1.5], [0.98, 8.98, 1.47], [0.06, 11.55, 1.46], [5.51, 3.82, 1.5], [4.62, 6.4, 1.52], [3.72, 8.98, 1.48], [2.79, 11.55, 1.46], [3.7, 12.84, 3.69], [5.52, 15.41, 3.71], [6.44, 5.12, 3.72], [5.52, 7.7, 3.72], [4.62, 10.27, 3.7], [0.97, 12.84, 3.7], [1.88, 2.55, 3.71], [0.98, 5.12, 3.72], [0.07, 7.69, 3.7], [-0.84, 10.26, 3.69], [4.61, 2.54, 3.71], [3.71, 5.12, 3.72], [2.8, 7.69, 3.71], [1.89, 10.26, 3.7], [2.8, 11.56, 5.92], [4.62, 14.13, 5.93], [5.52, 3.84, 5.95], [4.62, 6.41, 5.94], [3.71, 8.98, 5.94], [0.07, 11.56, 5.93], [0.98, 1.27, 5.95], [0.07, 3.84, 5.95], [6.44, 8.98, 5.94], [5.53, 11.56, 5.92], [1.9, 14.14, 5.93], [2.8, 3.84, 5.95], [1.89, 6.41, 5.94], [0.98, 8.98, 5.93], [1.9, 10.28, 8.13], [3.74, 12.86, 8.14], [4.63, 2.56, 8.17], [3.7, 5.12, 8.18], [2.8, 7.69, 8.14], [-0.82, 10.28, 8.14], [5.53, 15.43, 8.15], [6.44, 5.12, 8.18], [5.52, 7.7, 8.17], [4.63, 10.27, 8.13], [1.0, 12.85, 8.15], [1.89, 2.55, 8.18], [0.97, 5.12, 8.18], [0.07, 7.7, 8.15], [0.97, 8.91, 10.35], [2.89, 11.59, 10.31], [1.96, 14.18, 10.38], [2.77, 3.82, 10.4], [1.83, 6.37, 10.38], [5.54, 11.57, 10.37], [4.69, 14.15, 10.38], [5.54, 3.84, 10.4], [4.56, 6.36, 10.39], [3.69, 8.93, 10.38], [0.06, 11.64, 10.29], [1.02, 1.28, 10.4], [7.3, 6.38, 10.4], [6.38, 8.94, 10.39], [4.36, 12.86, 12.76], [6.0, 10.3, 12.77], [1.4, 12.9, 12.7], [3.03, 10.25, 12.77], [4.68, 7.74, 12.75], [6.18, 5.17, 12.72], [0.01, 10.28, 12.79], [1.7, 7.72, 12.77], [3.28, 5.18, 12.73], [4.7, 2.59, 12.73], [0.35, 5.17, 12.74], [1.81, 2.59, 12.73], [5.77, 15.46, 12.74], [2.94, 12.02, 13.93], [4.54, 9.46, 13.94], [0.0, 12.02, 13.94], [1.57, 9.45, 13.94], [3.18, 6.9, 13.92], [4.7, 4.32, 13.92], [5.88, 12.01, 13.96], [0.22, 6.89, 13.92], [1.78, 4.32, 13.92], [3.26, 1.74, 13.94], [6.12, 6.9, 13.92], [7.61, 4.32, 13.93], [4.35, 14.59, 13.94], [2.91, 13.75, 15.13], [4.47, 11.16, 15.15], [-0.02, 13.74, 15.13], [1.52, 11.17, 15.15], [3.1, 8.6, 15.15], [4.64, 6.04, 15.13], [5.83, 13.73, 15.14], [0.13, 8.59, 15.16], [1.7, 6.04, 15.14], [3.22, 3.46, 15.13], [6.03, 8.61, 15.14], [7.57, 6.03, 15.13], [6.15, 3.46, 15.13], [1.48, 12.88, 16.39], [3.0, 10.31, 16.4], [5.83, 15.46, 16.39], [0.06, 10.31, 16.4], [1.63, 7.74, 16.39], [3.2, 5.17, 16.39], [4.4, 12.88, 16.4], [5.96, 10.31, 16.4], [7.53, 7.74, 16.39], [1.79, 2.6, 16.39], [4.58, 7.73, 16.39], [6.14, 5.17, 16.38], [4.72, 2.6, 16.39], [1.47, 14.6, 17.66], [2.97, 12.02, 17.65], [7.63, 4.31, 17.65], [0.05, 12.02, 17.66], [1.56, 9.44, 17.65], [3.12, 6.87, 17.64], [4.4, 14.6, 17.65], [5.9, 12.01, 17.65], [7.45, 9.44, 17.65], [1.75, 4.31, 17.65], [4.5, 9.44, 17.65], [6.08, 6.88, 17.65], [4.69, 4.31, 17.65], [1.47, 11.13, 11.75]], "top_of_the_easiest_route_A": [[-0.44, 14.19, 22.39], [3.23, 3.9, 22.43], [2.43, 6.52, 22.39], [1.53, 9.12, 22.4], [0.56, 11.66, 22.37], [5.93, 3.9, 22.41], [5.13, 6.5, 22.4], [4.26, 9.12, 22.4], [3.32, 11.68, 22.38], [2.31, 14.2, 22.38], [7.82, 6.48, 22.42], [6.98, 9.1, 22.39], [6.07, 11.69, 22.39], [5.07, 14.22, 22.37], [0.02, 13.75, 18.85], [1.5, 11.16, 18.86], [6.19, 3.46, 18.85], [5.85, 13.73, 18.86], [7.36, 11.15, 18.87], [1.68, 6.02, 18.86], [2.94, 13.74, 18.85], [4.42, 11.15, 18.86], [5.99, 8.58, 18.86], [7.6, 6.03, 18.85], [3.03, 8.58, 18.87], [4.64, 6.02, 18.85], [3.26, 3.46, 18.85], [1.85, 2.61, 20.04], [1.47, 12.88, 20.05], [6.18, 5.19, 20.03], [5.85, 15.46, 20.05], [-0.0, 10.3, 20.05], [1.55, 7.74, 20.03], [4.77, 2.6, 20.05], [4.37, 12.88, 20.05], [5.86, 10.31, 20.04], [7.5, 7.76, 20.02], [2.92, 10.3, 20.05], [4.52, 7.74, 20.02], [3.21, 5.19, 20.02], [4.57, 14.11, 1.46], [0.93, 1.24, 1.49], [0.03, 3.82, 1.52], [6.42, 8.97, 1.48], [5.49, 11.54, 1.46], [1.84, 14.1, 1.48], [2.75, 3.82, 1.51], [1.87, 6.39, 1.5], [0.95, 8.97, 1.46], [0.03, 11.54, 1.46], [5.48, 3.82, 1.5], [4.59, 6.39, 1.51], [3.69, 8.97, 1.47], [2.76, 11.55, 1.46], [3.65, 12.83, 3.69], [5.46, 15.4, 3.7], [6.38, 5.11, 3.72], [5.46, 7.68, 3.7], [4.56, 10.26, 3.68], [0.92, 12.83, 3.69], [1.83, 2.53, 3.71], [0.92, 5.11, 3.71], [0.01, 7.68, 3.69], [-0.9, 10.26, 3.68], [4.56, 2.53, 3.7], [3.65, 5.1, 3.71], [2.74, 7.68, 3.7], [1.83, 10.26, 3.68], [2.71, 11.55, 5.91], [4.54, 14.12, 5.93], [5.45, 3.82, 5.94], [4.53, 6.4, 5.92], [3.62, 8.98, 5.91], [-0.01, 11.55, 5.92], [0.9, 1.25, 5.94], [-0.02, 3.82, 5.94], [6.36, 8.97, 5.92], [5.44, 11.55, 5.92], [1.82, 14.11, 5.94], [2.71, 3.81, 5.94], [1.8, 6.4, 5.92], [0.89, 8.98, 5.91], [1.79, 10.27, 8.11], [3.63, 12.84, 8.14], [4.54, 2.53, 8.17], [3.58, 5.08, 8.12], [2.64, 7.72, 8.1], [-0.92, 10.26, 8.12], [5.45, 15.4, 8.15], [6.33, 5.1, 8.17], [5.41, 7.68, 8.12], [4.5, 10.27, 8.11], [0.9, 12.84, 8.16], [1.79, 2.53, 8.18], [0.86, 5.11, 8.16], [-0.05, 7.69, 8.13], [0.81, 8.96, 10.38], [2.71, 11.57, 10.36], [1.86, 14.14, 10.39], [2.7, 3.83, 10.4], [1.67, 6.36, 10.36], [5.39, 11.55, 10.38], [4.6, 14.15, 10.36], [5.47, 3.78, 10.36], [4.3, 6.46, 10.15], [3.52, 8.99, 10.36], [0.02, 11.58, 10.35], [0.94, 1.27, 10.41], [7.19, 6.34, 10.39], [6.25, 8.97, 10.33], [4.39, 12.85, 12.75], [6.06, 10.3, 12.75], [1.45, 12.86, 12.74], [3.06, 10.3, 12.77], [4.66, 7.79, 12.77], [6.27, 5.04, 12.82], [0.08, 10.29, 12.75], [1.74, 7.74, 12.74], [3.3, 5.16, 12.73], [4.72, 2.58, 12.73], [0.38, 5.17, 12.75], [1.83, 2.59, 12.73], [5.81, 15.42, 12.74], [2.97, 12.02, 13.93], [4.58, 9.48, 13.93], [0.04, 12.01, 13.94], [1.61, 9.46, 13.92], [3.22, 6.89, 13.91], [4.73, 4.31, 13.94], [5.92, 12.02, 13.93], [0.26, 6.9, 13.92], [1.81, 4.32, 13.92], [3.28, 1.72, 13.94], [6.17, 6.91, 13.99], [7.68, 4.28, 13.99], [4.38, 14.57, 13.94], [2.94, 13.73, 15.13], [4.49, 11.17, 15.14], [0.01, 13.73, 15.14], [1.54, 11.16, 15.14], [3.11, 8.6, 15.14], [4.67, 6.04, 15.16], [5.88, 13.73, 15.14], [0.16, 8.6, 15.14], [1.73, 6.04, 15.13], [3.25, 3.46, 15.13], [6.06, 8.63, 15.16], [7.62, 6.04, 15.16], [6.17, 3.43, 15.16], [1.5, 12.87, 16.4], [3.02, 10.31, 16.4], [5.85, 15.45, 16.4], [0.08, 10.31, 16.4], [1.64, 7.74, 16.39], [3.21, 5.17, 16.39], [4.42, 12.88, 16.4], [5.97, 10.32, 16.4], [7.55, 7.74, 16.39], [1.82, 2.59, 16.4], [4.6, 7.74, 16.39], [6.16, 5.16, 16.4], [4.73, 2.59, 16.4], [1.48, 14.6, 17.66], [2.98, 12.01, 17.66], [7.64, 4.31, 17.66], [0.06, 12.02, 17.66], [1.57, 9.44, 17.65], [3.13, 6.87, 17.64], [4.4, 14.59, 17.66], [5.91, 12.01, 17.65], [7.46, 9.44, 17.64], [1.76, 4.31, 17.65], [4.51, 9.44, 17.65], [6.08, 6.88, 17.65], [4.7, 4.31, 17.66], [5.4, 6.32, 11.73]]}, "notes_on_the_results": {"doubts": ["For O as an interstitial, in the perfect crystal: its path is nearly flat, and in r²SCAN, PBEsol and RPBE the point that the search took for its top lies under its lowest form, so the energies count from that point, and the barrier is the size of their difference."]}, "run_times": ["search for forms and paths on the learned potential PET-MAD, 13 runs (128 to 176 atoms): 2 to 406 s each on 8 vCPUs (AMD EPYC, Intel Xeon).", "search for forms and paths on the learned potential PET-MAD (176 atoms): 3,096 s on 16 vCPUs (AMD EPYC).", "r²SCAN relaxations of forms, paths and saddles in the DFT code, 48 runs (175 to 176 atoms): 202 to 4,799 s each on 16 vCPUs (AMD EPYC, Intel Xeon, Intel Xeon 6975P-C, Intel Xeon Platinum 8488C).", "r²SCAN single point, with a search for lower electronic states, in the DFT code, 18 runs (128 to 176 atoms): 33 to 69 s each on one H100.", "PBEsol stresses of the perfect crystal, for its lattice, in the DFT code (1 atoms): 5 s on 16 vCPUs (AMD EPYC).", "PBEsol single point, with a search for lower electronic states, in the DFT code, 7 runs (129 to 176 atoms): 28 to 43 s each on one H100.", "RPBE stresses of the perfect crystal, for its lattice, in the DFT code (1 atoms): 4 s on 16 vCPUs (AMD EPYC).", "RPBE single point, with a search for lower electronic states, in the DFT code, 6 runs (129 to 176 atoms): 20 to 47 s each on one H100.", "r²SCAN single point, with a search for lower electronic states, in the DFT code (175 atoms): 49 s on one H200.", "PBEsol single point, with a search for lower electronic states, in the DFT code (175 atoms): 27 s on one H200.", "RPBE single point, with a search for lower electronic states, in the DFT code (175 atoms): 28 s on one H200.", "r²SCAN relaxations of forms, paths and saddles in the DFT code, 4 runs (128 to 129 atoms): 801 to 2,592 s each on 8 vCPUs (AMD EPYC 9755, Intel Xeon).", "r²SCAN single point, with a search for lower electronic states, in the DFT code (128 atoms): 411 s on 16 vCPUs (Intel Xeon).", "PBEsol single point, with a search for lower electronic states, in the DFT code, 2 runs (128 atoms): 219 to 408 s each on 16 vCPUs (AMD EPYC, Intel Xeon).", "RPBE single point, with a search for lower electronic states, in the DFT code, 3 runs (128 to 129 atoms): 174 to 499 s each on 16 vCPUs (AMD EPYC, Intel Xeon)."]}